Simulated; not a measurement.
{"series": "Wet etching by HF with HCl, with 3 further water molecules: Si(OH)₂ in a ring of O and SiH₂", "what_changes": "the ring's size", "about": "These values are gathered from the members' own records, and the series may have further members that aren't given here. A pair of members is compared in the methods that have both. The methods disagree on it if two put it in opposite orders, each by more than any stated margin, and it's otherwise too close to tell if one is within that margin. Signs are counted likewise. A percentage is null where the mean size is within the margin. Agreement between methods doesn't show that they're right.", "quantities": [{"quantity": "the free-energy barrier at 25 °C, in kJ/mol, as the largest rise from the separate reactants, their complex or an intermediate", "methods_and_checks": ["Each cluster is a free molecule, whose name gives the bond that breaks after a dash, or as atoms 1 and 2 of its SMILES, and one step's rate isn't a film's etch rate. The functionals' values are def2-TZVPD single points by PySCF 2.15.1, in SMD water unless another continuum is named, on B3LYP-D4's structures, which a learned potential proposed, and with B3LYP-D4's vibrations. Any CCSD(T) is Psi4 1.11's DLPNO, with MP2's correction to the basis limit and ωB97M-V's solvation. The separate reactants are the cluster alone, and the etchant with its waters, each at 1 mol/L but for water, which is pure. Every method's barrier is along the path whose top is the lowest found by ωB97M-V, though it may start from a minimum beside that path, and every method's highest free energy is on that same path, which needn't be the lowest by the other methods. These calculations missed their check against measurements. ωB97M-V's barriers are 13 kJ/mol (17%) off on average for molecules in water, and order 49 of 53 clearly different pairs rightly, but its differences are about as far off as the measured ones are large. Against films' etch rates it's 27 kJ/mol (30%) off for Si, Ge and their compounds, and 44 (54%) too low for metals' oxides. It orders only 24 of 35 clear pairs of films rightly, and wrongly makes nitride faster than silica in dilute HF, and Ge slower than Si in H₂O₂.", "The etchant's parts start together, and the cost of bringing them together from a dilute bath is left out."], "members": [{"member": "Si(OH)₂–O in the ring Si(OH)₂O(SiH₂O)", "note": "Associative. Its zero leaves out the coming together of Cl⁻, H₃O⁺ and HF from a dilute bath, whose free energy is +45 kJ/mol by ωB97M-V at 1 mol/L, from three waters round each. Its record lists a doubt.", "ωB97M-V": 27.4, "PBE0-D3(BJ)": 29.3, "r²SCAN-D4": 23.6, "LC-ωPBE-D3(BJ)": 31.3, "CCSD(T)": 29.9, "ωB97M-V in C-PCM": 29.9}, {"member": "Si(OH)₂–O in the ring Si(OH)₂O(SiH₂O)₂", "note": "Associative. Its zero leaves out the coming together of Cl⁻, H₃O⁺ and HF from a dilute bath, whose free energy is +45 kJ/mol by ωB97M-V at 1 mol/L, from three waters round each. Its record lists a doubt.", "ωB97M-V": 58.9, "PBE0-D3(BJ)": 63.0, "r²SCAN-D4": 55.4, "LC-ωPBE-D3(BJ)": 61.7, "ωB97M-V in C-PCM": 63.3}, {"member": "Si(OH)₂–O in the ring Si(OH)₂O(SiH₂O)₃", "note": "Associative. Its zero leaves out the coming together of Cl⁻, H₃O⁺ and HF from a dilute bath, whose free energy is +45 kJ/mol by ωB97M-V at 1 mol/L, from three waters round each.", "ωB97M-V": 53.7, "PBE0-D3(BJ)": 60.0, "r²SCAN-D4": 52.5, "LC-ωPBE-D3(BJ)": 58.4, "ωB97M-V in C-PCM": 58.0}, {"member": "Si(OH)₂–O in the ring Si(OH)₂O(SiH₂O)₄", "note": "Associative. Its zero leaves out the coming together of Cl⁻, H₃O⁺ and HF from a dilute bath, whose free energy is +45 kJ/mol by ωB97M-V at 1 mol/L, from three waters round each.", "ωB97M-V": 55.8, "PBE0-D3(BJ)": 62.3, "r²SCAN-D4": 54.7, "LC-ωPBE-D3(BJ)": 59.9, "ωB97M-V in C-PCM": 65.7}], "agreement": {"margin": 4.0, "all methods": {"on_each_member's_sign": {"agree": 4, "disagree": 0}, "on_each_pair's_order": {"agree": 3, "disagree": 0, "too_close_to_tell": 3}}, "PBE0-D3(BJ) against ωB97M-V": {"on_each_member's_sign": {"agree": 4, "disagree": 0}, "on_each_pair's_order": {"agree": 3, "disagree": 0, "too_close_to_tell": 3}, "mean_difference": 4.7, "mean_absolute_difference_as_percent_of_the_mean_size": 9.6, "mean_absolute_difference_in_changes_between_members_as_percent_of_their_mean_size": 16.6}, "r²SCAN-D4 against ωB97M-V": {"on_each_member's_sign": {"agree": 4, "disagree": 0}, "on_each_pair's_order": {"agree": 3, "disagree": 0, "too_close_to_tell": 3}, "mean_difference": -2.4, "mean_absolute_difference_as_percent_of_the_mean_size": 4.9, "mean_absolute_difference_in_changes_between_members_as_percent_of_their_mean_size": 10.8}, "LC-ωPBE-D3(BJ) against ωB97M-V": {"on_each_member's_sign": {"agree": 4, "disagree": 0}, "on_each_pair's_order": {"agree": 3, "disagree": 0, "too_close_to_tell": 3}, "mean_difference": 3.88, "mean_absolute_difference_as_percent_of_the_mean_size": 7.9, "mean_absolute_difference_in_changes_between_members_as_percent_of_their_mean_size": 6.1}, "ωB97M-V in C-PCM against ωB97M-V": {"on_each_member's_sign": {"agree": 4, "disagree": 0}, "on_each_pair's_order": {"agree": 4, "disagree": 0, "too_close_to_tell": 2}, "mean_difference": 5.28, "mean_absolute_difference_as_percent_of_the_mean_size": 10.8, "mean_absolute_difference_in_changes_between_members_as_percent_of_their_mean_size": 23.1}}}, {"quantity": "the path's highest free energy above the separate reactants at 25 °C, in kJ/mol", "methods_and_checks": ["Each cluster is a free molecule, whose name gives the bond that breaks after a dash, or as atoms 1 and 2 of its SMILES, and one step's rate isn't a film's etch rate. The functionals' values are def2-TZVPD single points by PySCF 2.15.1, in SMD water unless another continuum is named, on B3LYP-D4's structures, which a learned potential proposed, and with B3LYP-D4's vibrations. Any CCSD(T) is Psi4 1.11's DLPNO, with MP2's correction to the basis limit and ωB97M-V's solvation. The separate reactants are the cluster alone, and the etchant with its waters, each at 1 mol/L but for water, which is pure. Every method's barrier is along the path whose top is the lowest found by ωB97M-V, though it may start from a minimum beside that path, and every method's highest free energy is on that same path, which needn't be the lowest by the other methods. These calculations missed their check against measurements. ωB97M-V's barriers are 13 kJ/mol (17%) off on average for molecules in water, and order 49 of 53 clearly different pairs rightly, but its differences are about as far off as the measured ones are large. Against films' etch rates it's 27 kJ/mol (30%) off for Si, Ge and their compounds, and 44 (54%) too low for metals' oxides. It orders only 24 of 35 clear pairs of films rightly, and wrongly makes nitride faster than silica in dilute HF, and Ge slower than Si in H₂O₂.", "The etchant's parts start together, and the cost of bringing them together from a dilute bath is left out."], "members": [{"member": "Si(OH)₂–O in the ring Si(OH)₂O(SiH₂O)", "ωB97M-V": 27.4, "PBE0-D3(BJ)": 29.3, "r²SCAN-D4": 23.6, "LC-ωPBE-D3(BJ)": 31.3, "CCSD(T)": 29.9, "ωB97M-V in C-PCM": 29.9}, {"member": "Si(OH)₂–O in the ring Si(OH)₂O(SiH₂O)₂", "ωB97M-V": 58.9, "PBE0-D3(BJ)": 63.0, "r²SCAN-D4": 55.4, "LC-ωPBE-D3(BJ)": 61.7, "ωB97M-V in C-PCM": 63.3}, {"member": "Si(OH)₂–O in the ring Si(OH)₂O(SiH₂O)₃", "ωB97M-V": 53.7, "PBE0-D3(BJ)": 60.0, "r²SCAN-D4": 52.5, "LC-ωPBE-D3(BJ)": 58.4, "ωB97M-V in C-PCM": 58.0}, {"member": "Si(OH)₂–O in the ring Si(OH)₂O(SiH₂O)₄", "ωB97M-V": 55.8, "PBE0-D3(BJ)": 62.3, "r²SCAN-D4": 54.7, "LC-ωPBE-D3(BJ)": 59.9, "ωB97M-V in C-PCM": 65.7}], "agreement": {"margin": 4.0, "all methods": {"on_each_member's_sign": {"agree": 4, "disagree": 0}, "on_each_pair's_order": {"agree": 3, "disagree": 0, "too_close_to_tell": 3}}, "PBE0-D3(BJ) against ωB97M-V": {"on_each_member's_sign": {"agree": 4, "disagree": 0}, "on_each_pair's_order": {"agree": 3, "disagree": 0, "too_close_to_tell": 3}, "mean_difference": 4.7, "mean_absolute_difference_as_percent_of_the_mean_size": 9.6, "mean_absolute_difference_in_changes_between_members_as_percent_of_their_mean_size": 16.6}, "r²SCAN-D4 against ωB97M-V": {"on_each_member's_sign": {"agree": 4, "disagree": 0}, "on_each_pair's_order": {"agree": 3, "disagree": 0, "too_close_to_tell": 3}, "mean_difference": -2.4, "mean_absolute_difference_as_percent_of_the_mean_size": 4.9, "mean_absolute_difference_in_changes_between_members_as_percent_of_their_mean_size": 10.8}, "LC-ωPBE-D3(BJ) against ωB97M-V": {"on_each_member's_sign": {"agree": 4, "disagree": 0}, "on_each_pair's_order": {"agree": 3, "disagree": 0, "too_close_to_tell": 3}, "mean_difference": 3.88, "mean_absolute_difference_as_percent_of_the_mean_size": 7.9, "mean_absolute_difference_in_changes_between_members_as_percent_of_their_mean_size": 6.1}, "ωB97M-V in C-PCM against ωB97M-V": {"on_each_member's_sign": {"agree": 4, "disagree": 0}, "on_each_pair's_order": {"agree": 4, "disagree": 0, "too_close_to_tell": 2}, "mean_difference": 5.28, "mean_absolute_difference_as_percent_of_the_mean_size": 10.8, "mean_absolute_difference_in_changes_between_members_as_percent_of_their_mean_size": 23.1}}}]}